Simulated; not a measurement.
{"material": "P-4m2 AlInP₂(100) [zincblende (110)] on R-3m Ba₃Nb₂O₈(01-15)", "family": "junctions of semiconductors and insulators", "design": {"substrate": "Ba3Nb2O8", "film": "AlInP2", "fit": 1}, "method": "One abrupt interface between two stoichiometric slabs in vacuum, at 0 K, with the film strained to the substrate. Indices are on the axes of each space group's standard setting. Each crystal was relaxed beforehand in r²SCAN+rVV10 in VASP. The learned potential PET-MAD ranked its faces and endings, and with D3 chose the arrangement, and but for magnetic metals and some other magnets set the film's thinning and inner displacements and each slab's far face, which DFT holds as they are. r²SCAN+rVV10 in our DFT code (PAW, 480 eV, dipole correction) relaxed up to 6 Å on each side of the interface, and the same atoms of each slab alone, for up to three pairs of endings. The values are those of the pair with the highest work of separation less the cost of its two cuts, which is the potential's less what the bare slabs gain in DFT. Band edges are those of the unstrained bulk crystals in HSE06, plus any spin–orbit shift from r²SCAN in VASP, lined up by the atoms' potentials in each slab's middle, and followed to the interface along any field there.", "check_against_measurements": {"summary": "The valence offsets were compared with published measurements on 103 pairs, whatever face was measured, and the conduction offsets on 40, many of them derived from measured gaps. They were 0.91 and 0.93 eV off (root mean square). Half of the valence offsets were within 0.38 eV, but 19 missed by over 1 eV, and the worst by 3.9 eV. Sorted afterwards, those with a face that is said to be made neutral by a partly filled plane, or with a warning of a field, did no better than predicting no change, and those with a gap of over 6 eV were about 1.2 eV off. The work and the dipole are unchecked. About a fifth of the library was added after this comparison: most of its magnets, ordered alloys and semimetals, every crystal of over 24 atoms, and those with Pr, Nd or a noble gas.", "properties": {"valence offset": {"bar": "missed, with a mean error in a change of 0.92 eV, against a bar of 0.35 and 1.76 for predicting no change", "least_change_taken_as_resolved": "0.95 eV"}, "conduction offset": {"bar": "missed, with a mean error in a change of 0.70 eV, against a bar of 0.35 and 1.42 for predicting no change", "least_change_taken_as_resolved": "0.95 eV"}}}, "known_limit": "Our DFT code often warns that a k-mesh, which is shifted off Γ, lacks the crystal's symmetry. For 107 bulk crystals with that warning, the HSE06 gaps were within 0.1 eV of VASP's. Its effect on the slabs is untested.", "warnings": ["Under this face, AlInP₂'s ordered cell has planes with unlike shares of In and Al, where a random alloy's are alike. So its bare levels and the values belong to this ordering and ending, and needn't be the alloy's.", "AlInP₂ is a small ordered cell, which stands for a crystal whose mixed atoms are usually disordered. Its gap and band edges may differ from a random one's by a few tenths of an eV.", "Nothing tests how far the two crystals would react in time, or whether this interface could be grown. Other faces, endings or oxygen contents can give very different values."], "caution": "Some of these results are doubtful; see the notes after them.", "substrate": {"formula": "Ba3Nb2O8", "space_group": "R-3m", "lattice_lengths_A": [6.006, 6.006, 21.349], "face": "(01-15)", "cells_in_the_ending": 1, "outer_planes_before_relaxing": "O₃, O at 0.8 Å, Ba₃Nb₂ at 1.3 Å, O at 1.9 Å", "on_the_relaxed_bare_face": "each element's outermost atom lies at a depth of 0.0 Å for O, 1.1 Å for Ba and 1.2 Å for Nb", "hse06_gap_eV": 6.19, "r2scan_rvv10_gap_without_spin_orbit_coupling_eV": 5.24, "spin_orbit_coupling_included": true, "bare_ionisation_energy_eV": 7.46, "bare_electron_affinity_eV": 1.27}, "film": {"formula": "AlInP2", "space_group": "P-4m2", "lattice_lengths_A": [4.0, 4.0, 5.688], "face": "(100)", "cells_in_the_ending": 1, "outer_planes_before_relaxing": "AlP, InP at 2.0 Å", "on_the_relaxed_bare_face": "each element's outermost atom lies at a depth of 0.0 Å for P, 0.7 Å for Al and 2.1 Å for In", "note": "The lattice lengths are the unstrained crystal's, and the bare levels the strained film's.", "hse06_gap_eV": 2.19, "r2scan_rvv10_gap_without_spin_orbit_coupling_eV": 1.84, "spin_orbit_coupling_included": true, "bare_ionisation_energy_eV": 5.92, "bare_electron_affinity_eV": 3.73}, "fit": "6 cells of AlInP₂(100) on 2 of Ba₃Nb₂O₈(01-15), with [010] along [12-3-1], in 134.7 Å² and 276 atoms; the film is strained by +3.7% and −4.8% in the plane and +0.0% along its normal", "values": {"valence_offset_eV": 2.94, "conduction_offset_eV": -1.06, "work_of_separation_J_per_m2": 1.35, "shortest_distance_across_A": 1.79, "interface_dipole_eV": 1.4, "alignment": "straddling (type I), with the lower conduction edge in AlInP₂ and the higher valence edge in AlInP₂"}, "standard_errors": {}, "definitions": {"valence_offset_eV": "The film's valence edge less the substrate's.", "conduction_offset_eV": "The film's conduction edge less the substrate's.", "work_of_separation_J_per_m2": "The energy to part the interface into two relaxed slabs, with the film still strained.", "shortest_distance_across_A": "The shortest distance between an atom of the substrate and one of the film.", "interface_dipole_eV": "How far joining raises the film's levels against the substrate's, from where a common vacuum level puts them."}, "search": ["the learned potential PET-MAD, with D3's dispersion, relaxed 32 placings of 2 pairs of endings, and has a work of separation of 1.31 J/m² for this one", "Ba₃Nb₂O₈ ends, before relaxing and in one cell of its face, in O₃, O at 0.8 Å, Ba₃Nb₂ at 1.3 Å, O at 1.9 Å", "AlInP₂ ends, before relaxing and in one cell of its face, in AlP, InP at 2.0 Å", "AlInP₂'s indices are on its ordered cell's axes, and its (100) is the (110) face of its parent zincblende"], "other_endings": ["in the same DFT with AlInP₂ ending in InP, AlP at 2.0 Å, which ranks 0.46 J/m² behind: valence offset +2.70 eV, conduction offset −1.31 eV, dipole +1.00 eV and work of separation 0.89 J/m², with a bare ionisation energy of 5.76 eV for AlInP₂ and In–O nearest across (its joined cell's furthest atom, of O, moved 1.41 Å; less sure, for a rearranged joined cell)"], "bonding": "shortest distance across 1.79 Å (Al–O, the film's atom first); contacts within 1.17 times their covalent radii and 0.7 Å of both atoms' shortest: Al–O 3.7 per nm² at 1.79–1.85 Å, P–Nb 1.5 per nm² at 2.91–2.98 Å, P–Ba 5.2 per nm² at 3.09–3.76 Å, Al–Ba 0.7 per nm² at 3.70 Å", "structure": {"cell_A": [[3.003, 11.216, 0.0], [-12.012, 0.0, 0.0], [0.0, 0.0, 51.84]], "symbols": "O O O O Nb Ba Ba Ba Nb O O O O O O O O Nb Ba Ba Ba Nb O O O O O O O O Nb Ba Ba Ba Nb O O O O O O O O Nb Ba Ba Ba Nb O O O O O O O O Nb Ba Ba Ba Nb O O O O O O O O Nb Ba Ba Ba Nb O O O O O O O O Nb Ba Ba Ba Nb O O O O O O O O Nb Ba Ba Ba Nb O O O O O O O O Nb Ba Ba Ba Nb O O O O O O O O Nb Ba Ba Ba Nb O O O O O O O O Nb Ba Ba Ba Nb O O O O O O O O Nb Ba Ba Ba Nb O O O O In P Al P In P Al P In P Al P In P Al P In P Al P In P Al P In P Al P In P Al P In P Al P In P Al P In P Al P In P Al P In P Al P In P Al P In P Al P In P Al P In P Al P In P Al P In P Al P In P Al P In P Al P In P Al P In P Al P In P Al P In P Al P In P Al P In P Al P In P Al P In P Al P In P Al P", "substrate_atoms": 156, "positions_from_the_learned_potential_A": [[-6.57, 1.07, 6.64], [-4.3, 4.22, 7.09], [-1.43, 4.5, 6.83], [-3.26, 9.28, 7.29], [-5.92, 4.66, 7.83], [-2.93, 6.52, 7.7], [-2.68, 2.29, 7.74], [-5.91, 9.06, 8.02], [-3.02, 11.06, 7.85], [-5.79, 6.5, 8.16], [-1.25, 0.2, 9.21], [-4.25, 0.11, 8.44], [-6.27, 3.8, 9.44], [-3.11, 5.45, 9.96], [-7.63, 8.28, 9.88], [-4.7, 8.54, 10.23], [-3.08, 2.38, 10.48], [-3.03, 8.65, 11.04], [-6.06, 10.88, 11.16], [-6.02, 6.32, 11.12], [-6.04, 1.91, 11.14], [-3.01, 4.1, 11.2], [-2.8, 10.38, 11.68], [-4.51, 4.31, 12.26], [-1.5, 4.31, 12.26], [-3.0, 7.5, 12.47], [-6.01, 9.22, 13.11], [-1.5, 1.2, 13.31], [-4.51, 1.2, 13.31], [-6.01, 6.31, 13.91], [-3.0, 1.47, 14.35], [-6.01, 3.65, 14.43], [-3.0, 10.37, 14.44], [-3.0, 5.88, 14.45], [-6.01, 8.05, 14.53], [-3.0, 3.21, 14.97], [-7.51, 8.33, 15.56], [-4.5, 8.33, 15.56], [-3.0, 0.3, 15.77], [-6.01, 2.03, 16.41], [-4.5, 5.22, 16.61], [-1.51, 5.22, 16.61], [-3.0, 10.33, 17.21], [-6.01, 5.49, 17.65], [-3.0, 7.67, 17.73], [-3.0, 3.18, 17.74], [-6.01, 9.9, 17.75], [-6.01, 0.86, 17.83], [-6.01, 7.23, 18.27], [-1.51, 1.13, 18.87], [-4.5, 1.13, 18.87], [-6.01, 4.32, 19.07], [-3.0, 6.05, 19.71], [-7.5, 9.24, 19.91], [-4.51, 9.24, 19.91], [-3.12, 3.13, 20.48], [-3.0, 9.44, 20.98], [-2.98, 0.43, 21.01], [-6.05, 7.17, 20.99], [-6.01, 2.66, 20.96], [-3.03, 4.87, 21.11], [-3.11, 11.2, 21.64], [-4.59, 5.17, 22.07], [-1.39, 4.93, 21.98], [-2.95, 7.98, 22.1], [-7.06, 9.98, 23.01], [-1.44, 2.21, 23.47], [-4.44, 2.32, 23.17], [-5.98, 7.35, 23.8], [-3.01, 2.76, 24.26], [-5.97, 4.46, 24.11], [-5.69, 0.23, 24.44], [-3.22, 7.26, 24.51], [-6.12, 9.11, 24.33], [-3.02, 4.56, 24.58], [-7.59, 8.68, 25.69], [-4.41, 9.66, 23.97], [-3.53, 1.85, 25.82], [-0.56, 1.07, 6.64], [-10.31, 4.22, 7.09], [-7.44, 4.5, 6.83], [-9.27, 9.28, 7.29], [0.09, 4.66, 7.83], [-8.94, 6.52, 7.7], [-8.69, 2.29, 7.74], [0.1, 9.06, 8.02], [-9.03, 11.06, 7.85], [0.21, 6.5, 8.16], [-7.25, 0.2, 9.21], [-10.26, 0.11, 8.44], [-0.26, 3.8, 9.44], [-9.12, 5.45, 9.96], [-1.63, 8.28, 9.88], [1.3, 8.54, 10.23], [-9.09, 2.38, 10.48], [-9.04, 8.65, 11.04], [-0.05, 10.88, 11.16], [-0.01, 6.32, 11.12], [-0.03, 1.91, 11.14], [-9.02, 4.1, 11.2], [-8.81, 10.38, 11.68], [-10.52, 4.31, 12.26], [-7.5, 4.31, 12.26], [-9.01, 7.5, 12.47], [-0.0, 9.22, 13.11], [-7.5, 1.2, 13.31], [-10.52, 1.2, 13.31], [0.0, 6.31, 13.91], [-9.01, 1.47, 14.35], [-0.0, 3.65, 14.43], [-9.01, 10.37, 14.44], [-9.01, 5.88, 14.45], [0.0, 8.05, 14.53], [-9.01, 3.21, 14.97], [-1.51, 8.33, 15.56], [1.51, 8.33, 15.56], [-9.01, 0.3, 15.77], [-0.0, 2.03, 16.41], [-10.5, 5.22, 16.61], [-7.51, 5.22, 16.61], [-9.01, 10.33, 17.21], [-0.0, 5.49, 17.65], [-9.01, 7.67, 17.73], [-9.01, 3.18, 17.74], [0.0, 9.9, 17.75], [0.0, 0.86, 17.83], [0.0, 7.23, 18.27], [-7.51, 1.13, 18.87], [-10.5, 1.13, 18.87], [0.0, 4.32, 19.07], [-9.01, 6.05, 19.71], [-1.5, 9.24, 19.91], [1.5, 9.24, 19.91], [-9.09, 3.14, 20.6], [-9.01, 9.42, 20.99], [-8.96, 0.37, 21.1], [-0.1, 7.13, 20.95], [0.01, 2.69, 21.04], [-9.04, 4.92, 21.16], [2.76, 11.17, 21.68], [-10.52, 5.23, 22.22], [-7.53, 5.14, 22.22], [-9.0, 7.9, 22.02], [-0.61, 10.17, 23.06], [-7.62, 2.06, 23.51], [-10.47, 2.4, 23.62], [-0.51, 7.28, 23.68], [-9.01, 2.26, 24.67], [-0.05, 4.7, 24.2], [0.02, 0.12, 24.41], [-8.92, 6.88, 24.33], [-0.06, 8.95, 24.3], [-8.86, 4.0, 25.52], [-1.35, 9.39, 25.71], [1.75, 9.05, 24.34], [-9.54, 0.57, 25.53], [-4.41, 4.65, 44.59], [-9.07, 4.29, 45.2], [-8.02, 3.92, 43.11], [-6.22, 5.4, 43.05], [-4.79, 4.79, 41.02], [-9.23, 4.35, 41.07], [-8.04, 3.92, 39.06], [-6.24, 5.4, 39.06], [-4.8, 4.82, 37.06], [-9.25, 4.37, 37.06], [-8.04, 3.92, 35.06], [-6.24, 5.4, 35.06], [-4.8, 4.82, 33.06], [-9.25, 4.37, 33.06], [-8.04, 3.91, 31.06], [-6.24, 5.4, 31.05], [-4.92, 4.86, 28.93], [-9.28, 4.37, 29.08], [-7.97, 4.06, 27.14], [-6.29, 5.7, 26.96], [-9.91, 6.52, 44.59], [-2.57, 6.16, 45.2], [-1.51, 5.79, 43.11], [0.29, 7.27, 43.05], [1.72, 6.66, 41.02], [-2.73, 6.21, 41.07], [-1.53, 5.79, 39.06], [0.27, 7.27, 39.06], [1.7, 6.69, 37.06], [-2.75, 6.24, 37.06], [-1.53, 5.79, 35.06], [0.27, 7.27, 35.06], [1.7, 6.69, 33.06], [-2.75, 6.24, 33.06], [-1.51, 5.79, 31.09], [0.29, 7.29, 31.03], [1.75, 6.69, 29.01], [-2.8, 6.21, 29.13], [-1.15, 5.48, 27.67], [0.34, 7.07, 26.91], [-5.41, 0.92, 44.59], [-10.08, 0.55, 45.2], [-9.02, 0.18, 43.11], [-7.22, 1.66, 43.05], [-5.79, 1.06, 41.02], [-10.23, 0.61, 41.07], [-9.04, 0.18, 39.06], [-7.24, 1.66, 39.06], [-5.8, 1.08, 37.06], [-10.26, 0.63, 37.06], [-9.04, 0.18, 35.06], [-7.24, 1.66, 35.06], [-5.8, 1.08, 33.06], [-10.26, 0.63, 33.06], [-9.04, 0.17, 31.06], [-7.24, 1.66, 31.05], [-5.82, 1.1, 29.02], [-10.2, 0.59, 29.03], [-8.77, 0.24, 27.14], [-7.08, 1.88, 26.95], [-10.91, 2.78, 44.59], [-3.57, 2.42, 45.2], [-2.51, 2.05, 43.11], [-0.71, 3.53, 43.05], [0.72, 2.92, 41.02], [-3.73, 2.48, 41.07], [-2.54, 2.05, 39.06], [-0.73, 3.53, 39.06], [0.7, 2.95, 37.06], [-3.75, 2.5, 37.06], [-2.54, 2.05, 35.06], [-0.73, 3.53, 35.06], [0.7, 2.95, 33.06], [-3.75, 2.5, 33.06], [-2.53, 2.09, 31.08], [-0.7, 3.54, 31.03], [0.74, 2.87, 29.01], [-3.82, 2.55, 29.16], [-2.57, 1.79, 27.33], [-0.75, 3.3, 26.99], [-3.41, 8.39, 44.59], [-8.07, 8.03, 45.2], [-7.02, 7.66, 43.11], [-5.22, 9.14, 43.05], [-3.79, 8.53, 41.02], [-8.23, 8.08, 41.07], [-7.04, 7.66, 39.06], [-5.24, 9.14, 39.06], [-3.8, 8.56, 37.06], [-8.25, 8.11, 37.06], [-7.04, 7.66, 35.06], [-5.24, 9.14, 35.06], [-3.8, 8.56, 33.06], [-8.25, 8.11, 33.06], [-7.03, 7.64, 31.08], [-5.24, 9.13, 31.06], [-3.77, 8.57, 29.07], [-8.26, 8.17, 29.13], [-6.91, 8.01, 27.21], [-4.95, 9.25, 26.98], [-8.91, 10.26, 44.59], [-1.57, 9.9, 45.2], [-0.51, 9.53, 43.11], [1.29, 11.01, 43.05], [2.72, 10.4, 41.02], [-1.73, 9.95, 41.07], [-0.53, 9.53, 39.06], [1.27, 11.01, 39.06], [2.71, 10.43, 37.06], [-1.75, 9.98, 37.06], [-0.53, 9.53, 35.06], [1.27, 11.01, 35.06], [2.71, 10.43, 33.06], [-1.75, 9.98, 33.06], [-0.49, 9.56, 31.09], [1.29, 11.06, 31.07], [2.71, 10.45, 29.05], [-1.75, 9.99, 29.16], [-0.49, 9.33, 27.3], [1.27, 10.85, 27.09]], "relaxed_positions_A": [[-6.57, 1.07, 6.64], [-4.3, 4.22, 7.09], [-1.43, 4.5, 6.83], [-3.26, 9.28, 7.29], [-5.92, 4.66, 7.83], [-2.93, 6.52, 7.7], [-2.68, 2.29, 7.74], [-5.91, 9.06, 8.02], [-3.02, 11.06, 7.85], [-5.79, 6.5, 8.16], [-1.25, 0.2, 9.21], [-4.25, 0.11, 8.44], [-6.27, 3.8, 9.44], [-3.11, 5.45, 9.96], [-7.63, 8.28, 9.88], [-4.7, 8.54, 10.23], [-3.08, 2.38, 10.48], [-3.03, 8.65, 11.04], [-6.06, 10.88, 11.16], [-6.02, 6.32, 11.12], [-6.04, 1.91, 11.14], [-3.01, 4.1, 11.2], [-2.8, 10.38, 11.68], [-4.51, 4.31, 12.26], [-1.5, 4.31, 12.26], [-3.0, 7.5, 12.47], [-6.01, 9.22, 13.11], [-1.5, 1.2, 13.31], [-4.51, 1.2, 13.31], [-6.01, 6.31, 13.91], [-3.0, 1.47, 14.35], [-6.01, 3.65, 14.43], [-3.0, 10.37, 14.44], [-3.0, 5.88, 14.45], [-6.01, 8.05, 14.53], [-3.0, 3.21, 14.97], [-7.51, 8.33, 15.56], [-4.5, 8.33, 15.56], [-3.0, 0.3, 15.77], [-6.01, 2.03, 16.41], [-4.5, 5.22, 16.61], [-1.51, 5.22, 16.61], [-3.0, 10.33, 17.21], [-6.01, 5.49, 17.65], [-3.0, 7.67, 17.73], [-3.0, 3.18, 17.74], [-6.01, 9.9, 17.75], [-6.01, 0.86, 17.83], [-6.01, 7.23, 18.27], [-1.51, 1.13, 18.87], [-4.5, 1.13, 18.87], [-6.01, 4.32, 19.07], [-3.0, 6.05, 19.71], [-7.5, 9.24, 19.91], [-4.51, 9.24, 19.91], [-3.11, 3.14, 20.48], [-3.0, 9.44, 20.98], [-2.96, 0.44, 21.03], [-6.05, 7.17, 21.0], [-6.01, 2.67, 20.98], [-3.03, 4.88, 21.11], [-3.11, 11.2, 21.62], [-4.6, 5.16, 22.07], [-1.4, 4.95, 21.99], [-2.95, 7.95, 22.07], [-7.11, 9.91, 22.94], [-1.46, 2.2, 23.45], [-4.43, 2.31, 23.16], [-6.0, 7.33, 23.79], [-3.02, 2.74, 24.27], [-5.98, 4.45, 24.12], [-5.7, 0.22, 24.43], [-3.22, 7.25, 24.48], [-6.14, 9.1, 24.29], [-3.02, 4.55, 24.58], [-7.59, 8.71, 25.65], [-4.44, 9.65, 23.87], [-3.57, 1.82, 25.81], [-0.56, 1.07, 6.64], [-10.31, 4.22, 7.09], [-7.44, 4.5, 6.83], [-9.27, 9.28, 7.29], [0.09, 4.66, 7.83], [-8.94, 6.52, 7.7], [-8.69, 2.29, 7.74], [0.1, 9.06, 8.02], [-9.03, 11.06, 7.85], [0.21, 6.5, 8.16], [-7.25, 0.2, 9.21], [-10.26, 0.11, 8.44], [-0.26, 3.8, 9.44], [-9.12, 5.45, 9.96], [-1.63, 8.28, 9.88], [1.3, 8.54, 10.23], [-9.09, 2.38, 10.48], [-9.04, 8.65, 11.04], [-0.05, 10.88, 11.16], [-0.01, 6.32, 11.12], [-0.03, 1.91, 11.14], [-9.02, 4.1, 11.2], [-8.81, 10.38, 11.68], [-10.52, 4.31, 12.26], [-7.5, 4.31, 12.26], [-9.01, 7.5, 12.47], [0.0, 9.22, 13.11], [-7.5, 1.2, 13.31], [-10.52, 1.2, 13.31], [0.0, 6.31, 13.91], [-9.01, 1.47, 14.35], [0.0, 3.65, 14.43], [-9.01, 10.37, 14.44], [-9.01, 5.88, 14.45], [0.0, 8.05, 14.53], [-9.01, 3.21, 14.97], [-1.51, 8.33, 15.56], [1.51, 8.33, 15.56], [-9.01, 0.3, 15.77], [0.0, 2.03, 16.41], [-10.5, 5.22, 16.61], [-7.51, 5.22, 16.61], [-9.01, 10.33, 17.21], [0.0, 5.49, 17.65], [-9.01, 7.67, 17.73], [-9.01, 3.18, 17.74], [0.0, 9.9, 17.75], [0.0, 0.86, 17.83], [0.0, 7.23, 18.27], [-7.51, 1.13, 18.87], [-10.5, 1.13, 18.87], [0.0, 4.32, 19.07], [-9.01, 6.05, 19.71], [-1.5, 9.24, 19.91], [1.5, 9.24, 19.91], [-9.06, 3.14, 20.59], [-9.01, 9.41, 21.0], [-8.94, 0.36, 21.12], [-0.08, 7.15, 20.97], [0.02, 2.7, 21.07], [-9.04, 4.92, 21.16], [2.73, 11.17, 21.67], [-10.54, 5.2, 22.2], [-7.53, 5.14, 22.21], [-9.04, 7.87, 21.99], [-0.67, 10.1, 23.0], [-7.64, 2.06, 23.47], [-10.46, 2.39, 23.58], [-0.49, 7.26, 23.68], [-9.0, 2.25, 24.66], [-0.05, 4.68, 24.21], [0.02, 0.11, 24.4], [-8.94, 6.89, 24.33], [-0.07, 8.94, 24.29], [-8.88, 4.01, 25.48], [-1.38, 9.37, 25.68], [1.74, 9.07, 24.26], [-9.53, 0.54, 25.47], [-4.43, 4.65, 44.59], [-9.1, 4.29, 45.2], [-8.04, 3.92, 43.11], [-6.24, 5.4, 43.06], [-4.81, 4.79, 41.02], [-9.26, 4.35, 41.07], [-8.07, 3.92, 39.06], [-6.27, 5.4, 39.06], [-4.83, 4.82, 37.06], [-9.28, 4.37, 37.06], [-8.07, 3.92, 35.06], [-6.27, 5.4, 35.06], [-4.83, 4.82, 33.06], [-9.28, 4.37, 33.06], [-8.07, 3.91, 31.06], [-6.26, 5.39, 31.04], [-4.95, 4.85, 28.92], [-9.3, 4.37, 29.07], [-8.01, 4.07, 27.12], [-6.31, 5.71, 26.93], [-9.94, 6.52, 44.59], [-2.59, 6.16, 45.2], [-1.54, 5.79, 43.11], [0.26, 7.27, 43.06], [1.69, 6.66, 41.02], [-2.75, 6.21, 41.07], [-1.56, 5.79, 39.06], [0.24, 7.27, 39.06], [1.68, 6.69, 37.06], [-2.77, 6.24, 37.06], [-1.56, 5.79, 35.06], [0.24, 7.27, 35.06], [1.68, 6.69, 33.06], [-2.77, 6.24, 33.06], [-1.54, 5.78, 31.1], [0.27, 7.29, 31.02], [1.72, 6.69, 29.01], [-2.82, 6.19, 29.12], [-1.19, 5.45, 27.64], [0.31, 7.04, 26.88], [-5.43, 0.92, 44.59], [-10.1, 0.55, 45.2], [-9.04, 0.18, 43.11], [-7.24, 1.66, 43.06], [-5.81, 1.06, 41.02], [-10.26, 0.61, 41.07], [-9.07, 0.18, 39.06], [-7.27, 1.66, 39.06], [-5.83, 1.08, 37.06], [-10.28, 0.63, 37.06], [-9.07, 0.18, 35.06], [-7.27, 1.66, 35.06], [-5.83, 1.08, 33.06], [-10.28, 0.63, 33.06], [-9.07, 0.16, 31.05], [-7.27, 1.65, 31.05], [-5.85, 1.1, 29.02], [-10.22, 0.58, 29.0], [-8.79, 0.24, 27.1], [-7.09, 1.89, 26.92], [-10.94, 2.79, 44.59], [-3.59, 2.42, 45.2], [-2.54, 2.05, 43.11], [-0.74, 3.53, 43.06], [0.69, 2.93, 41.02], [-3.75, 2.48, 41.07], [-2.56, 2.05, 39.06], [-0.76, 3.53, 39.06], [0.68, 2.95, 37.06], [-3.77, 2.5, 37.06], [-2.56, 2.05, 35.06], [-0.76, 3.53, 35.06], [0.68, 2.95, 33.06], [-3.77, 2.5, 33.06], [-2.56, 2.09, 31.08], [-0.72, 3.54, 31.03], [0.71, 2.86, 29.0], [-3.84, 2.55, 29.13], [-2.6, 1.75, 27.31], [-0.77, 3.26, 26.97], [-3.43, 8.39, 44.59], [-8.1, 8.03, 45.2], [-7.04, 7.66, 43.11], [-5.24, 9.14, 43.06], [-3.81, 8.53, 41.02], [-8.26, 8.08, 41.07], [-7.06, 7.66, 39.06], [-5.26, 9.14, 39.06], [-3.83, 8.56, 37.06], [-8.28, 8.11, 37.06], [-7.06, 7.66, 35.06], [-5.26, 9.14, 35.06], [-3.83, 8.56, 33.06], [-8.28, 8.11, 33.06], [-7.07, 7.64, 31.07], [-5.26, 9.12, 31.05], [-3.79, 8.56, 29.07], [-8.28, 8.16, 29.1], [-6.91, 8.03, 27.17], [-4.93, 9.25, 26.93], [-8.94, 10.26, 44.59], [-1.59, 9.9, 45.2], [-0.54, 9.53, 43.11], [1.26, 11.01, 43.06], [2.69, 10.4, 41.02], [-1.75, 9.95, 41.07], [-0.56, 9.53, 39.06], [1.24, 11.01, 39.06], [2.68, 10.43, 37.06], [-1.77, 9.98, 37.06], [-0.56, 9.53, 35.06], [1.24, 11.01, 35.06], [2.68, 10.43, 33.06], [-1.77, 9.98, 33.06], [-0.52, 9.56, 31.09], [1.27, 11.06, 31.06], [2.67, 10.44, 29.03], [-1.77, 9.99, 29.14], [-0.53, 9.31, 27.27], [1.24, 10.81, 27.04]], "largest_force_eV_per_A": 0.062}, "notes_on_the_results": {"warnings": ["The joined cell has rearranged, moving an atom of O in Ba₃Nb₂O₈ by 1.7 Å, and another search could end elsewhere.", "In the joined cell, through much of the slab of Ba₃Nb₂O₈, some distances between neighbours have changed by about 0.3 Å beyond any strain, so it may no longer have the structure that is named."]}, "run_times": ["structure search with the learned potential PET-MAD and D3 (276 atoms): 513 s on 16 vCPUs (Intel Xeon).", "r²SCAN+rVV10 potentials and edges of a bulk crystal in our DFT code, 2 runs (4 to 13 atoms): 5 to 6 s each on 16 vCPUs (AMD EPYC).", "HSE06 band edges of a bulk crystal in our DFT code, 2 runs (4 to 13 atoms): 7 to 11 s each on 16 vCPUs (AMD EPYC).", "r²SCAN+rVV10 relaxation of a slab in our DFT code, 5 runs (120 to 276 atoms): 99 to 1,841 s each on 16 vCPUs (AMD EPYC, Intel Xeon).", "r²SCAN+rVV10 single point of a slab in our DFT code, 5 runs (120 to 276 atoms): 32 to 358 s each on 16 vCPUs (AMD EPYC)."]}